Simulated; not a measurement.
{"property": "migration barrier, by several methods", "host": "GeO2", "host_structure": "rutile", "defect": "vacancy of O", "charge": 2, "unpaired_electrons": 0, "definition": "One hop of an atom of O into the fully charged vacancy, over the shortest distance between two sites of that element (in r²SCAN's perfect crystal, 2.42 Å), counted from the lower of its two ends. It had one elastic band, and no other path or form was sought, so it needn't be the barrier to long-range diffusion. That charge needn't be the stable one. This hop runs at 90° to the c axis, which lies along z.", "in_every_method": "The structures are r²SCAN's, in fixed supercells on the host's r²SCAN lattice, and the other methods' values are at those. A method shares the doubts of those that it builds on. There is no zero-point, thermal or spin–orbit term, and the two functionals have no added dispersion term. The supercells have no spin polarisation. A charged cell has a uniform background, and no correction, which would nearly cancel in a barrier.", "check_against_measurements": "The measured barriers were in cubic halides, LiH, MgO and SrTiO₃, and all but one were under 1 eV, so they say little of other oxides, nitrides or higher charges, whose errors may be several times as large.", "methods": [{"method": "r²SCAN", "program": "dft", "how": "Plane-wave PAW DFT at 520 eV, in 288 sites. The structures were relaxed with one mean-value k-point, and the value is from single points with 2×2×2 k-points.", "known_error": "It missed 18 measured barriers of vacancies in simple salts and oxides by 0.10 eV on average (at worst 0.34 too low).", "barrier_eV": 0.71, "energies_of_the_band's_images_as_relaxed_eV": [0.0, 0.12, 0.51, 0.71, 0.51, 0.12, 0.0]}, {"method": "HSE06", "program": "dft", "how": "r²SCAN's value, plus the change from r²SCAN to HSE06 in self-consistent single points, in 96 sites at 520 eV with 2×2×2 k-points.", "known_error": "It missed 18 measured barriers of vacancies in simple salts and oxides by 0.12 eV on average (at worst 0.38 too low).", "barrier_eV": 0.6}, {"method": "RPA+ on r²SCAN's orbitals", "program": "dft", "how": "r²SCAN's value, plus the change from r²SCAN to exact exchange with random-phase correlation and a local short-range correction, evaluated once on r²SCAN's orbitals. That is for the whole cell of 96 sites at 500 eV, without the cores' correlation, at the one k-point (½, ½, 0).", "known_error": "It missed 18 measured barriers of vacancies in simple salts and oxides by 0.09 eV on average (at worst 0.33 too low). Another k-point moved its change by up to 0.24 eV in a test with a small gap, and by 0.03 or less in four others.", "barrier_eV": 0.65, "each_run_with_its_scf": ["25.3 minutes on 32 vCPUs, with 27 GiB", "27.9 minutes on 32 vCPUs, with 27 GiB"]}, {"method": "RPA+ on HSE06's orbitals", "program": "dft", "how": "HSE06's value, plus the change from HSE06 to exact exchange with random-phase correlation and a local short-range correction, evaluated once on HSE06's orbitals. That is for the whole cell of 96 sites at 500 eV, without the cores' correlation, at the one k-point (½, ½, 0).", "known_error": "It missed 18 measured barriers of vacancies in simple salts and oxides by 0.09 eV on average (at worst 0.34 too low). Other k-points moved its change by up to 0.05 eV in five hops in Si and Ge.", "barrier_eV": 0.63, "each_run_with_its_scf": ["35.0 minutes on 32 vCPUs, with 38 GiB", "30.4 minutes on 32 vCPUs, with 38 GiB"]}, {"method": "CCSD(T) embedded in RPA+", "program": "dft", "how": "The value in RPA+ on HSE06's orbitals, plus the change when coupled cluster with singles, doubles and perturbative triples replaces it for 38 electrons on and around 1 O and 3 Ge, in the same cell and at the same k-point. It keeps about 8 to 11 virtual natural orbitals for each occupied one, with an MP2 correction for more. The rest of the crystal stays in RPA+.", "known_error": "It missed 18 measured barriers of vacancies in simple salts and oxides by 0.09 eV on average (at worst 0.34 too low). A larger region or more virtual orbitals moved it by up to 0.03 eV in five simple closed-shell hops.", "barrier_eV": 0.62, "each_run_with_its_scf_and_rpa": ["56.3 minutes on 32 vCPUs, with 38 GiB", "63.1 minutes on 32 vCPUs, with 38 GiB"]}], "warnings_in_those_runs": {"correlation_precision": "With these settings, the correlated method runs partly below double precision."}, "structures": {"about": "r²SCAN's places in the smaller cell, in Å, of the atoms near the change, at the minimum and then at the saddle, where like atoms are paired by nearness. A star marks CCSD(T)'s region.", "unit_cell_ang": [[0.0, 0.0, 2.87], [4.41, 0.0, 0.0], [0.0, 4.41, 0.0]], "supercell_ang": [[0.0, 8.821, 5.74], [8.821, 0.0, -5.74], [0.0, 8.821, -5.74]], "atoms": ["O* 0.00 0.00 0.00 → 0.72 0.72 0.00", "Ge* 0.61 0.61 1.59 → 0.72 0.72 1.67", "Ge* 0.61 0.61 -1.59 → 0.72 0.72 -1.67", "Ge* -1.52 -1.52 0.00 → -1.62 -1.62 0.00", "O 2.07 -0.57 1.43 → 2.07 -0.63 1.50", "O 2.07 -0.57 -1.43 → 2.07 -0.63 -1.50", "O -0.57 2.07 1.43 → -0.63 2.07 1.49", "O -0.57 2.07 -1.43 → -0.63 2.07 -1.49", "O -2.30 -0.60 -1.43 → -2.26 -0.58 -1.40", "O -0.60 -2.30 1.43 → -0.58 -2.26 1.40", "O -2.30 -0.60 1.43 → -2.26 -0.58 1.40", "O -0.60 -2.30 -1.43 → -0.58 -2.26 -1.40", "O -0.17 -0.18 2.95 → -0.15 -0.15 2.95", "O -0.17 -0.18 -2.95 → -0.15 -0.15 -2.95", "Ge 2.93 -1.48 0.00 → 2.92 -1.47 0.00", "Ge -1.48 2.93 0.00 → -1.47 2.92 0.00", "O 1.55 1.55 2.87 → 1.59 1.59 2.95", "O 1.55 1.55 -2.87 → 1.59 1.59 -2.95", "O -2.82 1.58 0.00 → -2.82 1.59 0.00", "O 1.58 -2.82 0.00 → 1.59 -2.82 0.00"]}, "run_times": ["r²SCAN relaxation of the crystal, in the DFT code (6 atoms): 12 s on 16 vCPUs (AMD EPYC).", "r²SCAN relaxation, in the DFT code, 4 runs (95 to 287 atoms): 14 to 125 s each on 16 vCPUs (AMD EPYC).", "r²SCAN elastic band, in the DFT code, 2 runs (95 to 287 atoms): 43 to 279 s each on 32 vCPUs (AMD EPYC).", "r²SCAN single point, in the DFT code, 4 runs (95 to 287 atoms): 20 to 209 s each on 16 vCPUs (AMD EPYC).", "HSE06 single point, in the DFT code, 2 runs (95 atoms): 109 to 116 s each on 16 vCPUs (AMD EPYC).", "RPA+ single point on r²SCAN's orbitals, in the DFT code, 2 runs (95 atoms): 1,519 to 1,673 s each on 32 vCPUs (AMD EPYC).", "RPA+ single point on HSE06's orbitals, in the DFT code, 2 runs (95 atoms): 1,824 to 2,103 s each on 32 vCPUs (AMD EPYC).", "CCSD(T) within RPA+ single point on HSE06's orbitals, in the DFT code, 2 runs (95 atoms): 3,378 to 3,790 s each on 32 vCPUs (AMD EPYC)."]}